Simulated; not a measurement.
{"formula": "La2Mo3O12", "space_group": "P-42_1m", "property": "lattice thermal conductivity", "of": {"temperature_K": 300}, "method": {"name": "harmonic phonons by finite displacements in r²SCAN", "program": "Our DFT code for the forces and phonopy 4.13 for the interpolation, with our own scripts for the force constants and sums", "known_error": "In our tests of r²SCAN, 11 of 136 crystals with a measured structure had an imaginary mode, and in 7 crystals whose lowest mode was at 20i to 73i cm⁻¹, VASP's lay within 9 cm⁻¹ of it."}, "notes": ["The remaining notes are on the crystal's structure and ground state.", "In a wide-gap oxide of Ti, V, Nb, Ta, Mo or W, the gap in r²SCAN is typically 0 to 15% below the measured edge of absorption, by our tests."], "caution": "Some of these results are doubtful; see the notes after them.", "structure": {"cell": {"a": 7.67, "c": 10.978}, "sites": [["La", "4e", 0.1911, 0.6911, 0.262], ["Mo", "2a", 0, 0, 0], ["Mo", "4e", 0.2101, 0.7101, 0.6447], ["O", "4e", 0.1984, 0.6984, 0.4854], ["O", "4e", 0.3701, 0.8701, 0.6887], ["O", "8f", 0.0065, 0.7739, 0.7025], ["O", "8f", 0.0419, 0.8174, 0.0931]], "relaxed_in": "r²SCAN", "starting_structure": "a guess, made by putting other elements into another crystal's structure, and relaxing or resizing it with learned potentials"}, "values": {"conductivity_W_per_m_K": null}, "ground_state": {"method": "r²SCAN", "program": "our DFT code", "energy_above_hull_meV_per_atom": 16, "magnetic_order": "none"}, "notes_on_the_results": {"notes": ["No conductivity was calculated, since the Boltzmann equation needs every phonon to be real.", "There are imaginary modes at 2 of the 6 wavevectors that were calculated. The lowest calculated mode is 39i cm⁻¹ at M. It has 81% of its kinetic energy on O and 13% on Mo, and moves the atoms mostly perpendicular to c. O moves furthest. So the crystal would distort at 0 K, unless zero-point motion prevents it. Heat can make such a structure stable, which harmonic phonons can't show.", "The remaining notes are on the crystal's structure and ground state.", "The crystal lies 16 meV per atom above another structure of this formula, in space group C2/c."]}, "run_times": {"this_property": ["Our DFT code, r²SCAN single point (34 atoms, 32 k-points): 69 s on 4 vCPUs (AMD EPYC).", "Our DFT code, r²SCAN single point, 127 runs: from 23 s (34 atoms, 32 k-points) to 3.2 min (68 atoms, 16 k-points) on 16 vCPUs (AMD EPYC), summing to 94 min.", "Our DFT code, r²SCAN DFPT permittivity and Born charges with their ground state (34 atoms, 3×3×3 k-mesh, further k-points of its own for the field's response): 41 s on 16 vCPUs (AMD EPYC).", "phonopy, phonon spectrum and thermal properties from given force constants (34 atoms): 6 s on 4 vCPUs (AMD EPYC).", "phonopy, phonon density of states from given force constants (34 atoms): 3 s on 4 vCPUs (AMD EPYC).", "Together these used 25 vCPU-hours."]}}